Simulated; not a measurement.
{"material": "P4₂/mnm TaO₂(110) on P6₃/mmc MnTe(0001)", "family": "metals on semiconductors and insulators", "design": {"substrate": "MnTe", "film": "TaO2", "fit": 1}, "method": "One abrupt interface between two stoichiometric slabs in vacuum, at 0 K, with the film strained to the substrate. Indices are on the axes of each space group's standard setting. Each crystal was relaxed beforehand in r²SCAN+rVV10 in VASP. The learned potential PET-MAD ranked its faces and endings, and with D3 chose the arrangement, and but for magnetic metals and some other magnets set the film's thinning and inner displacements and each slab's far face, which DFT holds as they are. r²SCAN+rVV10 in our DFT code (PAW, 480 eV, dipole correction) relaxed up to 6 Å on each side of the interface, and the same atoms of each slab alone, for up to three pairs of endings. The values are those of the pair with the highest work of separation less the cost of its two cuts, which is the potential's less what the bare slabs gain in DFT. Band edges are those of the unstrained bulk crystals in HSE06, plus any spin–orbit shift from r²SCAN in VASP, lined up by the atoms' potentials in each slab's middle, and followed to the interface along any field there.", "check_against_measurements": {"summary": "The barriers were compared with published measurements on 249 pairs, whatever face was measured and with a pair's two barriers related by its measured gap, and were 0.45 eV off for electrons and 0.53 for holes (root mean square), with the largest misses on wide gaps. Their differences between two substrates under one metal beat predicting none, though for electrons only narrowly without the gaps of over 5 eV, but those between two metals on one substrate didn't: they were 0.44 eV off against 0.38, though 70% of those measured at 0.2 eV or more had the right sign. The works were compared with those of 62 pairs, mostly from liquid drops on ceramics or glass and then raised by 28% (the median by which the solid metals' calculated surface energies exceed their liquids' measured surface tensions), and were 0.76 J/m² too high on average, most of all on nitrides, SiC and diamond, and their differences were worse than predicting none (1.04 against 0.54 J/m²). The dipole is unchecked. Where two metals' barriers were calculated to differ by 0.65 eV or more, the measured difference was typically a third of that, so a ranking of metals is the calculation's, and may not hold in real contacts. The 25 electron barriers that were calculated at 0.6 eV or less, with 1.5 eV or more for holes, were 0.5 eV too low on average. About a fifth of the library was added after this comparison: most of its magnets, ordered alloys and semimetals, every crystal of over 24 atoms, and those with Pr, Nd or a noble gas. Eleven electron barriers with those metals, seven of them Cr's, were then 0.77 eV off, or 0.43 without Cr on BN, which was 2.2 eV too low. Three more were stopped unfinished.", "properties": {"electron barrier": {"bar": "missed, with an error in a change of substrate of 0.63 eV, against a bar of 0.40 and 1.31 for predicting no change", "least_change_taken_as_resolved": "0.65 eV"}, "hole barrier": {"bar": "missed, with an error in a change of substrate of 0.80 eV, against a bar of 0.40 and 1.71 for predicting no change", "least_change_taken_as_resolved": "0.8 eV"}}, "failed": {"a barrier's change between two metals on one substrate": "an error of 0.44 eV, against a bar of 0.40 and 0.38 for predicting no change", "work of separation": "an error in a change of 1.04 J/m², against a bar of 0.45 and 0.54 for predicting no change"}}, "known_limit": "Against measurements of liquid metals on crystals with a gap, this method's works of separation did worse than predicting no change. They are those of ideal, clean faces, and can be many times the measured ones, above all on diamond, SiC and nitrides.", "warnings": ["HSE06 can miss a magnet's gap by over 1 eV. It makes those of iron(III)'s and chromium(III)'s oxides too wide, and those of manganese(II)'s compounds too narrow.", "Nothing tests how far the two crystals would react in time, or whether this interface could be grown. Other faces, endings or oxygen contents can give very different values."], "caution": "Some of these results are doubtful; see the notes after them.", "substrate": {"formula": "MnTe", "space_group": "P6_3/mmc", "lattice_lengths_A": [4.113, 4.113, 6.571], "face": "(0001)", "cells_in_the_ending": 2, "outer_planes_before_relaxing": "Te, Mn₂ at 1.6 Å", "on_the_relaxed_bare_face": "each element's outermost atom lies at a depth of 0.0 Å for Te and 1.5 Å for Mn", "space_group_note": "The group is that without the spins. The cell was relaxed in a magnetic order of lower symmetry.", "hse06_gap_eV": 1.07, "r2scan_rvv10_gap_without_spin_orbit_coupling_eV": 0.75, "spin_orbit_coupling_included": true, "bare_ionisation_energy_eV": 5.46, "bare_electron_affinity_eV": 4.4}, "film": {"formula": "TaO2", "space_group": "P4_2/mnm", "lattice_lengths_A": [4.948, 4.948, 2.853], "face": "(110)", "cells_in_the_ending": 1, "outer_planes_before_relaxing": "O, Ta₂O₂ at 1.5 Å", "on_the_relaxed_bare_face": "each element's outermost atom lies at a depth of 0.0 Å for O and 1.2 Å for Ta", "note": "The lattice lengths are the unstrained crystal's, and the bare levels the strained film's.", "bare_work_function_eV": 4.55}, "fit": "3 cells of TaO₂(110) on 4 of MnTe(0001), with [1-10] along [01-10], in 58.6 Å² and 128 atoms; the film is strained by +1.8% and −3.9% in the plane and +1.3% along its normal", "values": {"electron_barrier_eV": 0.58, "hole_barrier_eV": 0.48, "work_of_separation_J_per_m2": 1.33, "shortest_distance_across_A": 2.07, "interface_dipole_eV": -0.43}, "standard_errors": {}, "definitions": {"electron_barrier_eV": "The substrate's conduction edge less the Fermi level.", "hole_barrier_eV": "The Fermi level less the substrate's valence edge.", "work_of_separation_J_per_m2": "The energy to part the interface into two relaxed slabs, with the film still strained.", "shortest_distance_across_A": "The shortest distance between an atom of the substrate and one of the film.", "interface_dipole_eV": "How far joining raises the film's levels against the substrate's, from where a common vacuum level puts them."}, "search": ["the learned potential PET-MAD, with D3's dispersion, relaxed 32 placings, and has a work of separation of 1.57 J/m² for this one", "MnTe(0001) is made neutral by a partly filled outer plane, and ends, before relaxing and in 2 cells of its face, in Te, Mn₂ at 1.6 Å", "TaO₂ ends, before relaxing and in one cell of its face, in O, Ta₂O₂ at 1.5 Å", "the potential has no spin, and was given Mg in place of Mn"], "other_endings": [], "bonding": "shortest distance across 2.07 Å (O–Mn, the film's atom first); contacts within 1.17 times their covalent radii and 0.7 Å of both atoms' shortest: O–Mn 5.1 per nm² at 2.07–2.09 Å, Ta–Te 5.1 per nm² at 2.77–2.99 Å", "magnetism": ["bulk MnTe is antiferromagnetic, with 4.3 µB on Mn, which came lowest from 6 collinear starts in VASP's r²SCAN before it was relaxed, by 33 meV for each magnetic atom; longer and non-collinear orders weren't tried, and the real crystal's may differ", "in our DFT code's spheres, which differ from VASP's, its magnetic atoms nearest the interface have 4.0 µB on Mn, against 4.3 µB on Mn at the bare face; inside the slab they have 4.4 µB on Mn", "MnTe's cells are counted as magnetic ones, and its slab's moments needn't cancel", "MnTe's spin–orbit shifts are for one arbitrary direction of its spins", "with spins started as in the bulk, the joined cell has 18.3 µB, and its parts 20.0"], "moments_of_the_structures_atoms_bohr_magnetons": [0.01, 4.37, 4.45, -0.02, 0.03, -4.35, -4.42, 0.01, -0.0, 4.36, 4.36, -0.0, 0.0, -4.35, -4.35, 0.0, -0.0, 4.35, 4.35, 0.0, -0.0, -4.36, -4.29, 0.01, 0.01, 4.24, 4.01, 0.01, 0.01, 4.37, 4.45, -0.02, 0.03, -4.35, -4.42, 0.01, -0.0, 4.36, 4.36, -0.0, 0.0, -4.35, -4.35, 0.0, -0.0, 4.35, 4.35, 0.0, -0.0, -4.36, -4.3, -0.01, 0.01, 4.23, 4.0, 0.02, -0.0, -0.0, -0.0, -0.0, -0.0, -0.0, 0.0, -0.04, -0.01, -0.0, -0.0, 0.0, -0.01, -0.01, -0.09, -0.0, -0.0, -0.01, 0.0, -0.06, 0.0, -0.01, -0.01, 0.05, -0.0, -0.0, -0.0, -0.0, -0.0, -0.0, 0.0, -0.04, -0.01, -0.0, -0.0, 0.0, -0.01, -0.01, -0.06, -0.0, -0.0, -0.0, 0.0, -0.05, 0.01, 0.0, 0.0, 0.02, -0.0, -0.0, -0.0, -0.0, -0.0, -0.0, 0.0, -0.04, -0.01, -0.0, -0.0, 0.0, -0.01, -0.01, -0.08, -0.0, -0.0, -0.0, 0.0, -0.01, 0.0, -0.0, -0.0, 0.04], "structure": {"cell_A": [[-6.169, -3.562, 0.0], [4.113, -7.123, 0.0], [0.0, 0.0, 51.2]], "symbols": "Te Mn Mn Te Te Mn Mn Te Te Mn Mn Te Te Mn Mn Te Te Mn Mn Te Te Mn Mn Te Te Mn Mn Te Te Mn Mn Te Te Mn Mn Te Te Mn Mn Te Te Mn Mn Te Te Mn Mn Te Te Mn Mn Te Te Mn Mn Te O Ta Ta O O O O Ta Ta O O O O Ta Ta O O O O Ta Ta O O O O Ta Ta O O O O Ta Ta O O O O Ta Ta O O O O Ta Ta O O O O Ta Ta O O O O Ta Ta O O O O Ta Ta O O O O Ta Ta O O O", "substrate_atoms": 56, "positions_from_the_learned_potential_A": [[-2.34, -6.1, 6.62], [-3.9, -7.0, 8.61], [-2.47, -3.79, 8.16], [2.08, -8.29, 9.82], [-4.12, -4.75, 10.34], [1.96, -3.61, 11.89], [-1.96, -3.5, 11.76], [0.0, -2.37, 13.56], [-2.06, -5.94, 13.56], [2.06, -3.56, 15.2], [-2.06, -3.56, 15.2], [-2.06, -1.19, 16.85], [-4.11, -4.75, 16.85], [2.06, -3.56, 18.49], [-2.06, -3.56, 18.49], [0.0, -2.37, 20.13], [-2.06, -5.94, 20.13], [2.06, -3.56, 21.78], [-2.06, -3.56, 21.78], [-2.06, -1.19, 23.42], [-4.11, -4.75, 23.42], [-4.07, -7.08, 25.11], [-2.09, -3.58, 25.17], [-0.1, -2.44, 27.01], [-1.96, -5.9, 26.76], [-3.89, -7.05, 28.3], [-1.72, -3.38, 29.14], [-4.04, -4.72, 29.79], [-0.29, -9.66, 6.62], [-1.84, -10.56, 8.61], [-0.41, -7.35, 8.16], [0.02, -4.73, 9.82], [-2.06, -8.31, 10.34], [4.02, -7.17, 11.89], [0.09, -7.06, 11.76], [2.06, -5.94, 13.56], [0.0, -9.5, 13.56], [0.0, 0.0, 15.2], [0.0, -7.12, 15.2], [0.0, -4.75, 16.85], [-2.06, -8.31, 16.85], [0.0, 0.0, 18.49], [0.0, -7.12, 18.49], [2.06, -5.94, 20.13], [0.0, -9.5, 20.13], [0.0, 0.0, 21.78], [0.0, -7.12, 21.78], [0.0, -4.75, 23.42], [-2.06, -8.31, 23.42], [-6.11, -3.54, 25.11], [-0.03, -7.14, 25.16], [1.92, -6.03, 27.13], [0.08, -9.44, 26.76], [-1.87, -10.54, 28.3], [0.55, -6.83, 29.49], [-1.86, -8.2, 29.99], [-1.34, -9.51, 44.58], [1.77, -7.72, 42.94], [-4.73, -3.55, 43.27], [-0.4, -1.05, 43.38], [-2.92, -2.51, 43.41], [-1.33, -9.5, 41.76], [1.7, -7.75, 41.11], [-1.36, -9.51, 39.6], [-1.71, -1.8, 39.52], [-3.44, -2.8, 39.65], [0.03, -0.8, 39.68], [1.72, -7.73, 38.03], [-1.36, -9.51, 37.57], [1.73, -7.73, 35.98], [-4.79, -3.58, 36.05], [-0.36, -1.03, 36.03], [-3.04, -2.58, 36.01], [-1.38, -9.53, 34.51], [1.8, -7.77, 34.02], [-1.35, -9.48, 32.59], [-1.74, -1.69, 32.37], [-3.45, -2.78, 32.49], [0.05, -0.76, 32.43], [1.65, -7.73, 30.86], [-4.08, -4.76, 44.58], [-0.97, -2.97, 42.94], [-3.36, -5.92, 43.27], [0.97, -3.43, 43.38], [-1.55, -4.88, 43.41], [-4.07, -4.75, 41.76], [-1.04, -3.0, 41.11], [-4.11, -4.77, 39.6], [-0.34, -4.18, 39.52], [-2.07, -5.18, 39.65], [1.4, -3.17, 39.68], [-1.02, -2.98, 38.03], [-4.1, -4.77, 37.57], [-1.02, -2.98, 35.91], [-3.42, -5.95, 36.05], [1.0, -3.38, 36.03], [-1.68, -4.94, 36.01], [-4.12, -4.77, 34.5], [-1.0, -2.97, 33.87], [-4.08, -4.75, 32.55], [-0.25, -4.26, 32.37], [-2.06, -5.19, 32.48], [1.45, -3.17, 32.42], [-1.05, -3.0, 31.0], [-2.71, -7.13, 44.58], [0.4, -5.34, 42.94], [-1.99, -8.3, 43.27], [2.34, -5.8, 43.38], [-0.18, -7.26, 43.41], [-2.7, -7.13, 41.76], [0.33, -5.37, 41.11], [-2.73, -7.14, 39.6], [1.04, -6.55, 39.52], [-0.7, -7.55, 39.65], [2.77, -5.54, 39.68], [0.35, -5.36, 38.03], [-2.73, -7.14, 37.57], [0.35, -5.35, 35.98], [-2.05, -8.33, 36.06], [2.38, -5.77, 36.05], [-0.3, -7.32, 36.03], [-2.75, -7.15, 34.51], [0.35, -5.28, 34.02], [-2.7, -7.14, 32.59], [1.06, -6.53, 32.48], [-0.65, -7.52, 32.77], [2.77, -5.55, 32.62], [0.32, -5.42, 30.86]], "relaxed_positions_A": [[-2.34, -6.1, 6.62], [-3.9, -7.0, 8.61], [-2.47, -3.79, 8.16], [2.08, -8.29, 9.82], [-4.12, -4.75, 10.34], [1.96, -3.61, 11.89], [-1.96, -3.5, 11.76], [0.0, -2.37, 13.56], [-2.06, -5.94, 13.56], [2.06, -3.56, 15.2], [-2.06, -3.56, 15.2], [-2.06, -1.19, 16.85], [-4.11, -4.75, 16.85], [2.06, -3.56, 18.49], [-2.06, -3.56, 18.49], [0.0, -2.37, 20.13], [-2.06, -5.94, 20.13], [2.06, -3.56, 21.78], [-2.06, -3.56, 21.78], [-2.06, -1.19, 23.42], [-4.11, -4.75, 23.42], [-4.1, -7.1, 25.05], [-2.1, -3.58, 25.06], [-0.1, -2.43, 26.72], [-1.93, -5.87, 26.69], [-3.95, -7.07, 28.04], [-1.93, -3.5, 28.72], [-4.24, -4.79, 29.5], [-0.29, -9.66, 6.62], [-1.84, -10.56, 8.61], [-0.41, -7.35, 8.16], [0.02, -4.73, 9.82], [-2.06, -8.31, 10.34], [4.02, -7.17, 11.89], [0.09, -7.06, 11.76], [2.06, -5.94, 13.56], [0.0, -9.5, 13.56], [0.0, 0.0, 15.2], [0.0, -7.12, 15.2], [0.0, -4.75, 16.85], [-2.06, -8.31, 16.85], [0.0, 0.0, 18.49], [0.0, -7.12, 18.49], [2.06, -5.94, 20.13], [0.0, -9.5, 20.13], [0.0, 0.0, 21.78], [0.0, -7.12, 21.78], [0.0, -4.75, 23.42], [-2.06, -8.31, 23.42], [-6.15, -3.56, 25.05], [-0.02, -7.13, 25.06], [1.93, -6.0, 26.83], [0.12, -9.41, 26.69], [-1.94, -10.56, 28.02], [0.37, -6.93, 29.14], [-2.04, -8.3, 29.68], [-1.56, -9.65, 44.3], [1.55, -7.86, 42.66], [-4.95, -3.69, 42.99], [-0.61, -1.2, 43.09], [-3.13, -2.65, 43.12], [-1.55, -9.64, 41.47], [1.49, -7.89, 40.82], [-1.58, -9.66, 39.31], [-1.92, -1.94, 39.23], [-3.66, -2.94, 39.36], [-0.18, -0.94, 39.39], [1.51, -7.88, 37.75], [-1.58, -9.66, 37.28], [1.54, -7.92, 35.72], [-5.0, -3.73, 35.78], [-0.58, -1.17, 35.74], [-3.26, -2.71, 35.73], [-1.59, -9.67, 34.26], [1.56, -7.89, 33.73], [-1.58, -9.63, 32.32], [-1.96, -1.87, 32.11], [-3.64, -2.91, 32.28], [-0.2, -0.93, 32.21], [1.45, -7.85, 30.65], [-4.3, -4.9, 44.3], [-1.19, -3.11, 42.66], [-3.58, -6.07, 42.99], [0.76, -3.57, 43.09], [-1.76, -5.02, 43.12], [-4.29, -4.9, 41.47], [-1.25, -3.14, 40.82], [-4.32, -4.91, 39.31], [-0.55, -4.32, 39.23], [-2.29, -5.32, 39.36], [1.19, -3.31, 39.39], [-1.23, -3.13, 37.75], [-4.32, -4.91, 37.28], [-1.23, -3.12, 35.65], [-3.63, -6.1, 35.76], [0.79, -3.54, 35.74], [-1.88, -5.09, 35.73], [-4.33, -4.9, 34.24], [-1.22, -3.13, 33.6], [-4.38, -4.79, 32.26], [-0.52, -4.36, 32.11], [-2.36, -5.37, 32.17], [1.28, -3.27, 32.13], [-1.3, -3.15, 30.69], [-2.93, -7.28, 44.3], [0.18, -5.49, 42.66], [-2.21, -8.44, 42.99], [2.13, -5.94, 43.09], [-0.39, -7.4, 43.12], [-2.92, -7.27, 41.47], [0.12, -5.51, 40.82], [-2.95, -7.28, 39.31], [0.82, -6.69, 39.23], [-0.92, -7.69, 39.36], [2.56, -5.69, 39.39], [0.14, -5.5, 37.75], [-2.95, -7.28, 37.28], [0.12, -5.46, 35.72], [-2.27, -8.46, 35.78], [2.12, -5.94, 35.75], [-0.47, -7.44, 35.73], [-2.95, -7.31, 34.23], [0.12, -5.41, 33.73], [-2.89, -7.35, 32.3], [0.82, -6.67, 32.23], [-0.89, -7.65, 32.48], [2.54, -5.67, 32.34], [0.12, -5.53, 30.65]], "largest_force_eV_per_A": 0.055}, "notes_on_the_results": {"warnings": ["MnTe's bare levels, and so the dipole, are those of its partly filled plane, and may be far from a real surface's. So may the line-up, where the crystals hardly bond."]}, "run_times": ["structure search with the learned potential PET-MAD and D3 (128 atoms): 274 s on 16 vCPUs (AMD EPYC).", "r²SCAN+rVV10 potentials and edges of a bulk crystal in our DFT code (4 atoms): 6 s on 16 vCPUs (AMD EPYC).", "HSE06 band edges of a bulk crystal in our DFT code (4 atoms): 14 s on 16 vCPUs (AMD EPYC).", "r²SCAN+rVV10 relaxation of a slab in our DFT code, 4 runs (56 to 128 atoms): 256 to 3,811 s each on 16 vCPUs (Intel Xeon).", "r²SCAN+rVV10 single point of a slab in our DFT code (128 atoms): 683 s on 60 vCPUs (Intel Xeon).", "r²SCAN+rVV10 single point of a slab in our DFT code, 2 runs (56 to 72 atoms): 89 to 383 s each on 16 vCPUs (Intel Xeon)."]}